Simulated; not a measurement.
{"formula": "Cs4PaO5", "space_group": "P-1", "property": "orbital make-up of the electronic states", "method": {"name": "r²SCAN, with Löwdin's projections of the states", "program": "our DFT code", "known_error": "In our tests on 61 crystals, our DFT code and VASP agreed within 0.05 eV on a centre and 1 point on a share nine times in ten, but another choice of orbitals often changes a share by 10 to 60% of itself, and typically moves a centre by 0.1 eV, or by 0.3 for an early metal's d and 0.7 for a metal's p."}, "notes": ["Our DFT code projects the states on free atoms' orbitals, made orthogonal by Löwdin's method, and our own script averages over energy, so counts and shares are approximate.", "A shell's centre is the mean energy of the middle 80% of its filled states, over all its element's atoms, and its marks are the means around their 10% and 90% points. Its count includes its share of the bonds, so a formally empty shell has one too.", "What a shell has below the lowest energy that is counted, as in the 2s bands of N, O and F, is left out, so its count can be short.", "Energies are from the valence-band top, and states are counted down to −12 eV, or −17 for Cs 5p. A shell may have gaps between its marks, so its centre is a mean and needn't be a level. Weight in a distant band can pull a mark far out, and the centre too.", "In reality the 5f states of Pa are much changed by spin–orbit coupling and by correlation, which are left out, so their figures are only a rough guide.", "The shares of the highest filled and the lowest empty state are means over any states that are degenerate with them. Those within 0.3 eV can differ, since a flatter band nearby can outweigh that state.", "The rest of the states lies in shells that aren't named, such as most elements' outer s, or in no orbital, as between the atoms. Most metals' empty p shells aren't projected on, so their neighbours' counts and shares take in part of that weight.", "The empty d shell of Cs isn't projected on, so the other atoms' shares take in part of that weight.", "The d shell of Pa is wide enough to take in part of the neighbours' states, so its weight in the filled states can be too high.", "These states are calculated without spin–orbit coupling, which would split Cs 5p.", "The remaining notes are on the crystal's structure and ground state.", "Few compounds of Pa have been made, so a missing competing phase is likelier than usual.", "The ground state's band edges weren't searched for again with spin–orbit coupling, so its gap with that may be too wide. The ground state's two gaps alone don't show whether spin–orbit coupling has inverted the bands.", "By the formula's charges, its anions' p bands have holes, which r²SCAN tends to spread too far. A real crystal would probably trap those, on single anions or between two, and so have a wider gap.", "r²SCAN can choose the wrong magnetic order, or give one to a crystal that really has none."], "caution": "The crystal's structure or ground state is in some doubt; see the notes after the results.", "structure": {"cell": {"a": 7.155, "b": 7.189, "c": 10.56, "alpha": 109.73, "beta": 100.52, "gamma": 102.86}, "sites": [["Cs", "1a", 0, 0, 0], ["Cs", "1f", 0.5, 0, 0.5], ["Cs", "2i", 0.0003, 0.2008, 0.4034], ["Cs", "2i", 0.4832, 0.1994, 0.9025], ["Cs", "2i", 0.5004, 0.6042, 0.7055], ["Pa", "2i", 0.005, 0.592, 0.1879], ["O", "2i", 0.1705, 0.4441, 0.0352], ["O", "2i", 0.1865, 0.6921, 0.8448], ["O", "2i", 0.1897, 0.2725, 0.7053], ["O", "2i", 0.1945, 0.882, 0.2274], ["O", "2i", 0.1995, 0.5923, 0.3705]], "relaxed_in": "r²SCAN", "starting_structure": "a guess, made by putting other elements into another crystal's structure, and relaxing or resizing it with learned potentials"}, "values": {"filled_shells": {"Cs 5p": {"electrons_per_atom": 5.9, "centre_eV": -7.83, "lower_mark_eV": -8.6, "upper_mark_eV": -7.1}, "Pa 6d": {"electrons_per_atom": 1.7, "centre_eV": -2.28, "lower_mark_eV": -4.7, "upper_mark_eV": -1.5}, "Pa 5f": {"electrons_per_atom": 1.6, "centre_eV": -1.24, "lower_mark_eV": -1.9, "upper_mark_eV": -0.4}, "O 2p": {"electrons_per_atom": 4.9, "centre_eV": -1.37, "lower_mark_eV": -2.6, "upper_mark_eV": -0.3}}, "shares_within_0.3_eV_of_the_valence_band_top_percent": {"O 2p": 86, "Pa 5f": 4, "the rest": 10}, "shares_within_0.3_eV_of_the_conduction_band_bottom_percent": {"O 2p": 81, "Pa 5f": 6, "the rest": 12}, "shares_of_the_highest_filled_state_percent": {"O 2p": 86, "Pa 5f": 3, "the rest": 11}, "shares_of_the_lowest_empty_state_percent": {"O 2p": 80, "Pa 5f": 7, "the rest": 12}}, "ground_state": {"method": "r²SCAN", "program": "our DFT code", "energy_above_hull_meV_per_atom": 4, "magnetic_order": "antiferromagnetic", "kind_of_order_is_decided_in_this_method": false}, "notes_on_the_results": {"notes": ["The highest energy at which Cs 5p holds most of the states is −7.03 eV, and the next band begins 3.80 eV above that.", "The remaining notes are on the crystal's structure and ground state.", "Learned potentials relaxed some other structures of this formula and put them higher, and DFT didn't calculate them, so one may still be lower.", "The magnetic order is undecided, since the lowest states are too close to rank with confidence."]}, "run_times": {"this_property": ["Our DFT code, r²SCAN single point with density of states (40 atoms, 45 k-points, 270-point k-mesh for the density of states, spin-polarised): 10 min on 16 vCPUs (Intel Xeon)."]}}